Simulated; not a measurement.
{"series": "Thermal ALD on PtSi(011) with SiH3Cl", "what_changes": "the metal's precursor", "about": "These values are gathered from the members' own records, and the series may have further members that aren't given here. A pair of members is compared in the methods that have both. The methods disagree on it if two put it in opposite orders, each by more than any stated margin, and it's otherwise too close to tell if one is within that margin. Signs are counted likewise. A percentage is null where the mean size is within the margin. Agreement between methods doesn't show that they're right.", "quantities": [{"quantity": "the lowest temperature at which the film grows, limited or not, in K", "methods_and_checks": ["Our own mean-field simulations of thermal ALD on one face of the film, every 25 °C from 50 to 650 °C, with rate constants from plane-wave DFT: rev-vdW-DF2's structures and vibrations, and each functional's single points. The model has only the film's own surface and buries free carbon only where a quantity says so, so it can miss the decomposition that ends a real window. It assumes that by-products never return, so that an uphill cycle can run, that a dose of Si or B limits itself, and that just one layer of a compound film can react in a cycle, and mixes freely. It also assumes that H and a co-reactant's own species don't crowd the precursor's, though in DFT's layers they do. Many windows rest on that, so a note gives rev-vdW-DF2's value with shared crowding where it differs. Each cycle has its own list of steps, whose choice can change a carbon-bearing precursor's growth hundreds of times, and decide whether there is any. A full layer can jam, since a step's products need their whole size in it, which can give a false lack of growth. Growth can be very sensitive to those sizes: making one residue 7% smaller cut one cycle's a hundredfold, and giving fragments that differ only in H their own sizes, in place of one, moved some onsets by over 200 K, in several functionals alike. Growth counts as the film's where it's near its composition, the precursor doesn't go on depositing with its residues, and no one foreign solid stays favoured, with over one atom a nm² of its foreign elements on the face, through all the doses (in unlimited growth, the precursor's) of the last cycle, or of most of the last ones where they swing. One usually is after some dose, so a real film may be impure. Growth doesn't count as self-limited where a longer dose of the precursor, or of a co-reactant with Al or Zn, was found to raise the deposit steeply, to several layers. All four functionals put every checked deposition from a halide, a carbonyl or RuO4 too far uphill, by about half of its enthalpy's mean size, so a lack of growth, or etching, may be false even where they agree. This model missed our pass mark against published processes (70% of each outcome right, and temperatures within 50 K, better than guessing their median and 75% in order). So did an earlier version, whose cases guided its changes. It ran at its own doses, on flat faces, and is fitted to no case, but wasn't built blind to any. Growth counted, self-limited or not, at any temperature that the paper tried, unless one foreign solid stayed favoured. The figures are rev-vdW-DF2's. Its new cases are too few for a pass. Of 6 processes that grew the metal, it grew it in 3, but all of those are just old cases with one more dose. In 6 that grew an oxide or a nitride, it grew no metal, but nothing else either. For 7 precursors, its temperatures of decomposition were a mean 219 K from the published ones (42% of the absolute temperature; +162 K with its sign), or 120 K (23%; +40 K) if their carbon can become graphite, against 85 K for guessing their median. Many of the published ones are only upper bounds, and one is disputed. On the old cases, which are no test of the changes, it grew the metal in 19 of the 24 that did (RPBE in 4, and rev-vdW-DF2 in 2 if every adsorbate crowds every other), and wrongly in 3 of the 11 that didn't. It was off by 78 K (16%; +58 K) in 18 lowest reported temperatures of growth, against 47 K for guessing, and by 267 K (50%; +255 K) in 8 of decomposition, or 126 K (24%; +37 K) with graphite, against 86 K. Temperatures outside 50 to 650 °C count as those ends, and without graphite 9 of the 15 precursors didn't decompose below 650 °C. Most of the processes that grew the metal burn the ligands of Ru, Rh or Ir, and none confirms the model's growth from a chloride, or of a silicide or an aluminide. The model also missed our pass mark on published processes for Co, Cu, Ni, Pt, W and four nitrides, with no silicide or aluminide among them. They were listed beforehand, but the model was then changed after runs on closely related cycles, and a few weren't calculated. In rev-vdW-DF2 it grew the metal in 13 of 15 that did (7 if every adsorbate crowds every other, and 4 in RPBE), though two of those were only a Cu precursor's own decomposition. The count stayed at 13 until more of nitrogen's steps were added, which made it 14, but that came after these results had been seen, so the gain is no test. It grew the metal in just 2 of 12 more that had been set aside as poorer tests. It grew a conducting nitride in 2 of 10 that did, and only from 450 °C. Of 28 that gave an oxide, another nitride or nothing, it wrongly grew the conductor in 11 (4 with that crowding), and nothing in 14. With O₂ or O₃ as the only co-reactant, all 12 processes of Co, Cu, Ni and W really gave oxides, but it gave the metal in 7. It was off by a mean 122 K (23% of the absolute temperature; +89 K with its sign) in 11 lowest reported temperatures of growth, most of all on the nitrides, against 79 K for guessing their median. In 11 temperatures of decomposition, many only bounds and none on Cu or Ni, it was off by 264 K (51%; +264 K), or 135 K (26%; +84 K) with graphite, against 66 K. Those figures count as 650 °C the 2 that didn't grow below that, and the 7 that didn't decompose (1 with graphite)."]}, {"quantity": "the lowest temperature at which the precursor by itself goes on depositing its metal, or a carbide, nitride, oxide or phosphide of it, in K", "methods_and_checks": ["Our own mean-field simulations of thermal ALD on one face of the film, every 25 °C from 50 to 650 °C, with rate constants from plane-wave DFT: rev-vdW-DF2's structures and vibrations, and each functional's single points. The model has only the film's own surface and buries free carbon only where a quantity says so, so it can miss the decomposition that ends a real window. It assumes that by-products never return, so that an uphill cycle can run, that a dose of Si or B limits itself, and that just one layer of a compound film can react in a cycle, and mixes freely. It also assumes that H and a co-reactant's own species don't crowd the precursor's, though in DFT's layers they do. Many windows rest on that, so a note gives rev-vdW-DF2's value with shared crowding where it differs. Each cycle has its own list of steps, whose choice can change a carbon-bearing precursor's growth hundreds of times, and decide whether there is any. A full layer can jam, since a step's products need their whole size in it, which can give a false lack of growth. Growth can be very sensitive to those sizes: making one residue 7% smaller cut one cycle's a hundredfold, and giving fragments that differ only in H their own sizes, in place of one, moved some onsets by over 200 K, in several functionals alike. Growth counts as the film's where it's near its composition, the precursor doesn't go on depositing with its residues, and no one foreign solid stays favoured, with over one atom a nm² of its foreign elements on the face, through all the doses (in unlimited growth, the precursor's) of the last cycle, or of most of the last ones where they swing. One usually is after some dose, so a real film may be impure. Growth doesn't count as self-limited where a longer dose of the precursor, or of a co-reactant with Al or Zn, was found to raise the deposit steeply, to several layers. All four functionals put every checked deposition from a halide, a carbonyl or RuO4 too far uphill, by about half of its enthalpy's mean size, so a lack of growth, or etching, may be false even where they agree. This model missed our pass mark against published processes (70% of each outcome right, and temperatures within 50 K, better than guessing their median and 75% in order). So did an earlier version, whose cases guided its changes. It ran at its own doses, on flat faces, and is fitted to no case, but wasn't built blind to any. Growth counted, self-limited or not, at any temperature that the paper tried, unless one foreign solid stayed favoured. The figures are rev-vdW-DF2's. Its new cases are too few for a pass. Of 6 processes that grew the metal, it grew it in 3, but all of those are just old cases with one more dose. In 6 that grew an oxide or a nitride, it grew no metal, but nothing else either. For 7 precursors, its temperatures of decomposition were a mean 219 K from the published ones (42% of the absolute temperature; +162 K with its sign), or 120 K (23%; +40 K) if their carbon can become graphite, against 85 K for guessing their median. Many of the published ones are only upper bounds, and one is disputed. On the old cases, which are no test of the changes, it grew the metal in 19 of the 24 that did (RPBE in 4, and rev-vdW-DF2 in 2 if every adsorbate crowds every other), and wrongly in 3 of the 11 that didn't. It was off by 78 K (16%; +58 K) in 18 lowest reported temperatures of growth, against 47 K for guessing, and by 267 K (50%; +255 K) in 8 of decomposition, or 126 K (24%; +37 K) with graphite, against 86 K. Temperatures outside 50 to 650 °C count as those ends, and without graphite 9 of the 15 precursors didn't decompose below 650 °C. Most of the processes that grew the metal burn the ligands of Ru, Rh or Ir, and none confirms the model's growth from a chloride, or of a silicide or an aluminide. The model also missed our pass mark on published processes for Co, Cu, Ni, Pt, W and four nitrides, with no silicide or aluminide among them. They were listed beforehand, but the model was then changed after runs on closely related cycles, and a few weren't calculated. In rev-vdW-DF2 it grew the metal in 13 of 15 that did (7 if every adsorbate crowds every other, and 4 in RPBE), though two of those were only a Cu precursor's own decomposition. The count stayed at 13 until more of nitrogen's steps were added, which made it 14, but that came after these results had been seen, so the gain is no test. It grew the metal in just 2 of 12 more that had been set aside as poorer tests. It grew a conducting nitride in 2 of 10 that did, and only from 450 °C. Of 28 that gave an oxide, another nitride or nothing, it wrongly grew the conductor in 11 (4 with that crowding), and nothing in 14. With O₂ or O₃ as the only co-reactant, all 12 processes of Co, Cu, Ni and W really gave oxides, but it gave the metal in 7. It was off by a mean 122 K (23% of the absolute temperature; +89 K with its sign) in 11 lowest reported temperatures of growth, most of all on the nitrides, against 79 K for guessing their median. In 11 temperatures of decomposition, many only bounds and none on Cu or Ni, it was off by 264 K (51%; +264 K), or 135 K (26%; +84 K) with graphite, against 66 K. Those figures count as 650 °C the 2 that didn't grow below that, and the 7 that didn't decompose (1 with graphite)."], "members": [{"member": "Pt(CH2CHCH2)2", "note": "With shared crowding, 848 K. Any metal from the precursor by itself grows at this compound face's rates, though it would soon cover the face, so such growth may be false. The precursor's carbon has no sink in the model's main runs, so any that stays shuts the face, and limits the growth by assumption. A lack of deposition by the precursor alone, or a window's upper end, is therefore no sign that it's stable. In the other limit, if its carbon can also become graphite with no barrier, which may be too easy, the precursor alone first goes on depositing at 450 °C in rev-vdW-DF2.", "rev-vdW-DF2": 723.0, "RPBE": 773.0}, {"member": "Pt(CH3)2(CO)2", "note": "Any metal from the precursor by itself grows at this compound face's rates, though it would soon cover the face, so such growth may be false. The precursor's carbon has no sink in the model's main runs, so any that stays shuts the face, and limits the growth by assumption. A lack of deposition by the precursor alone, or a window's upper end, is therefore no sign that it's stable. In the other limit, if its carbon can also become graphite with no barrier, which may be too easy, the precursor alone first goes on depositing at 275 °C in rev-vdW-DF2.", "rev-vdW-DF2": 548.0, "r²SCAN+rVV10": 548.0, "optB88-vdW": 548.0, "RPBE": 623.0}, {"member": "Pt(CH3)2(cod)", "note": "No temperature can be given in rev-vdW-DF2 and r²SCAN+rVV10. Any metal from the precursor by itself grows at this compound face's rates, though it would soon cover the face, so such growth may be false. The precursor's carbon has no sink in the model's main runs, so any that stays shuts the face, and limits the growth by assumption. A lack of deposition by the precursor alone, or a window's upper end, is therefore no sign that it's stable. In the other limit, if its carbon can also become graphite with no barrier, which may be too easy, the precursor alone first goes on depositing at 550 °C in rev-vdW-DF2.", "optB88-vdW": 923.0, "RPBE": 873.0}, {"member": "Pt(CH3)3Cp", "note": "No temperature can be given in rev-vdW-DF2, r²SCAN+rVV10, optB88-vdW and RPBE. The precursor's carbon has no sink in the model's main runs, so any that stays shuts the face, and limits the growth by assumption. A lack of deposition by the precursor alone, or a window's upper end, is therefore no sign that it's stable. In the other limit, if its carbon can also become graphite with no barrier, which may be too easy, the precursor alone first goes on depositing at 650 °C in rev-vdW-DF2."}, {"member": "Pt(MeCp)(CH3)3", "note": "No temperature can be given in rev-vdW-DF2, r²SCAN+rVV10 and RPBE. Any metal from the precursor by itself grows at this compound face's rates, though it would soon cover the face, so such growth may be false. The precursor's carbon has no sink in the model's main runs, so any that stays shuts the face, and limits the growth by assumption. A lack of deposition by the precursor alone, or a window's upper end, is therefore no sign that it's stable. In the other limit, if its carbon can also become graphite with no barrier, which may be too easy, the precursor alone still stops up to 650 °C in rev-vdW-DF2. Other residues, or fragments that don't reach bare C, can still shut the face, so that is no sign of stability either."}, {"member": "Pt(PF3)4", "note": "None up to 923 K in RPBE. With shared crowding, none. Any metal from the precursor by itself grows at this compound face's rates, though it would soon cover the face, so such growth may be false.", "rev-vdW-DF2": 523.0, "r²SCAN+rVV10": 598.0, "optB88-vdW": 498.0}, {"member": "Pt(acac)2", "note": "No temperature can be given in rev-vdW-DF2, r²SCAN+rVV10, optB88-vdW and RPBE. The precursor's carbon has no sink in the model's main runs, so any that stays shuts the face, and limits the growth by assumption. A lack of deposition by the precursor alone, or a window's upper end, is therefore no sign that it's stable. In the other limit, if its carbon can also become graphite with no barrier, which may be too easy, the precursor alone still stops up to 650 °C in rev-vdW-DF2. Other residues, or fragments that don't reach bare C, can still shut the face, so that is no sign of stability either. Near or below the simulated amounts of O*, DFT's layers rebuild the face or react, so their saturation is unsure, and a real face may go on reacting."}, {"member": "PtCl2(CO)2", "note": "Any metal from the precursor by itself grows at this compound face's rates, though it would soon cover the face, so such growth may be false. The precursor's carbon has no sink in the model's main runs, so any that stays shuts the face, and limits the growth by assumption. A lack of deposition by the precursor alone, or a window's upper end, is therefore no sign that it's stable. In the other limit, if its carbon can also become graphite with no barrier, which may be too easy, the precursor alone first goes on depositing at 450 °C in rev-vdW-DF2. Near or below the simulated amounts of Pt*, DFT's layers rebuild the face or react, so their saturation is unsure, and a real face may go on reacting.", "rev-vdW-DF2": 723.0, "r²SCAN+rVV10": 798.0, "optB88-vdW": 723.0, "RPBE": 773.0}, {"member": "PtF6", "note": "None up to 923 K in rev-vdW-DF2, r²SCAN+rVV10, optB88-vdW and RPBE. That rate is an upper bound, and the pressure can be several powers of ten off, so any etching, onset or end of growth there is unsure. Near or below the simulated amounts of Pt* and F*, DFT's layers rebuild the face or react, so their saturation is unsure, and a real face may go on reacting."}]}, {"quantity": "the lowest temperature at which one dose of the precursor by itself leaves a C atom a nm² in broken ligands, in K", "methods_and_checks": ["Our own mean-field simulations of thermal ALD on one face of the film, every 25 °C from 50 to 650 °C, with rate constants from plane-wave DFT: rev-vdW-DF2's structures and vibrations, and each functional's single points. The model has only the film's own surface and buries free carbon only where a quantity says so, so it can miss the decomposition that ends a real window. It assumes that by-products never return, so that an uphill cycle can run, that a dose of Si or B limits itself, and that just one layer of a compound film can react in a cycle, and mixes freely. It also assumes that H and a co-reactant's own species don't crowd the precursor's, though in DFT's layers they do. Many windows rest on that, so a note gives rev-vdW-DF2's value with shared crowding where it differs. Each cycle has its own list of steps, whose choice can change a carbon-bearing precursor's growth hundreds of times, and decide whether there is any. A full layer can jam, since a step's products need their whole size in it, which can give a false lack of growth. Growth can be very sensitive to those sizes: making one residue 7% smaller cut one cycle's a hundredfold, and giving fragments that differ only in H their own sizes, in place of one, moved some onsets by over 200 K, in several functionals alike. Growth counts as the film's where it's near its composition, the precursor doesn't go on depositing with its residues, and no one foreign solid stays favoured, with over one atom a nm² of its foreign elements on the face, through all the doses (in unlimited growth, the precursor's) of the last cycle, or of most of the last ones where they swing. One usually is after some dose, so a real film may be impure. Growth doesn't count as self-limited where a longer dose of the precursor, or of a co-reactant with Al or Zn, was found to raise the deposit steeply, to several layers. All four functionals put every checked deposition from a halide, a carbonyl or RuO4 too far uphill, by about half of its enthalpy's mean size, so a lack of growth, or etching, may be false even where they agree. This model missed our pass mark against published processes (70% of each outcome right, and temperatures within 50 K, better than guessing their median and 75% in order). So did an earlier version, whose cases guided its changes. It ran at its own doses, on flat faces, and is fitted to no case, but wasn't built blind to any. Growth counted, self-limited or not, at any temperature that the paper tried, unless one foreign solid stayed favoured. The figures are rev-vdW-DF2's. Its new cases are too few for a pass. Of 6 processes that grew the metal, it grew it in 3, but all of those are just old cases with one more dose. In 6 that grew an oxide or a nitride, it grew no metal, but nothing else either. For 7 precursors, its temperatures of decomposition were a mean 219 K from the published ones (42% of the absolute temperature; +162 K with its sign), or 120 K (23%; +40 K) if their carbon can become graphite, against 85 K for guessing their median. Many of the published ones are only upper bounds, and one is disputed. On the old cases, which are no test of the changes, it grew the metal in 19 of the 24 that did (RPBE in 4, and rev-vdW-DF2 in 2 if every adsorbate crowds every other), and wrongly in 3 of the 11 that didn't. It was off by 78 K (16%; +58 K) in 18 lowest reported temperatures of growth, against 47 K for guessing, and by 267 K (50%; +255 K) in 8 of decomposition, or 126 K (24%; +37 K) with graphite, against 86 K. Temperatures outside 50 to 650 °C count as those ends, and without graphite 9 of the 15 precursors didn't decompose below 650 °C. Most of the processes that grew the metal burn the ligands of Ru, Rh or Ir, and none confirms the model's growth from a chloride, or of a silicide or an aluminide. The model also missed our pass mark on published processes for Co, Cu, Ni, Pt, W and four nitrides, with no silicide or aluminide among them. They were listed beforehand, but the model was then changed after runs on closely related cycles, and a few weren't calculated. In rev-vdW-DF2 it grew the metal in 13 of 15 that did (7 if every adsorbate crowds every other, and 4 in RPBE), though two of those were only a Cu precursor's own decomposition. The count stayed at 13 until more of nitrogen's steps were added, which made it 14, but that came after these results had been seen, so the gain is no test. It grew the metal in just 2 of 12 more that had been set aside as poorer tests. It grew a conducting nitride in 2 of 10 that did, and only from 450 °C. Of 28 that gave an oxide, another nitride or nothing, it wrongly grew the conductor in 11 (4 with that crowding), and nothing in 14. With O₂ or O₃ as the only co-reactant, all 12 processes of Co, Cu, Ni and W really gave oxides, but it gave the metal in 7. It was off by a mean 122 K (23% of the absolute temperature; +89 K with its sign) in 11 lowest reported temperatures of growth, most of all on the nitrides, against 79 K for guessing their median. In 11 temperatures of decomposition, many only bounds and none on Cu or Ni, it was off by 264 K (51%; +264 K), or 135 K (26%; +84 K) with graphite, against 66 K. Those figures count as 650 °C the 2 that didn't grow below that, and the 7 that didn't decompose (1 with graphite)."], "members": [{"member": "Pt(CH2CHCH2)2", "note": "Perhaps lower in rev-vdW-DF2, r²SCAN+rVV10, optB88-vdW and RPBE. With shared crowding, 373 K. Any metal from the precursor by itself grows at this compound face's rates, though it would soon cover the face, so such growth may be false. The precursor's carbon has no sink in the model's main runs, so any that stays shuts the face, and limits the growth by assumption. A lack of deposition by the precursor alone, or a window's upper end, is therefore no sign that it's stable. In the other limit, if its carbon can also become graphite with no barrier, which may be too easy, the precursor alone first goes on depositing at 450 °C in rev-vdW-DF2.", "rev-vdW-DF2": 323.0, "r²SCAN+rVV10": 323.0, "optB88-vdW": 323.0, "RPBE": 323.0}, {"member": "Pt(CH3)2(CO)2", "note": "None up to 923 K in rev-vdW-DF2, r²SCAN+rVV10, optB88-vdW and RPBE. Any metal from the precursor by itself grows at this compound face's rates, though it would soon cover the face, so such growth may be false. The precursor's carbon has no sink in the model's main runs, so any that stays shuts the face, and limits the growth by assumption. A lack of deposition by the precursor alone, or a window's upper end, is therefore no sign that it's stable. In the other limit, if its carbon can also become graphite with no barrier, which may be too easy, the precursor alone first goes on depositing at 275 °C in rev-vdW-DF2."}, {"member": "Pt(CH3)2(cod)", "note": "Any metal from the precursor by itself grows at this compound face's rates, though it would soon cover the face, so such growth may be false. The precursor's carbon has no sink in the model's main runs, so any that stays shuts the face, and limits the growth by assumption. A lack of deposition by the precursor alone, or a window's upper end, is therefore no sign that it's stable. In the other limit, if its carbon can also become graphite with no barrier, which may be too easy, the precursor alone first goes on depositing at 550 °C in rev-vdW-DF2.", "rev-vdW-DF2": 348.0, "r²SCAN+rVV10": 398.0, "optB88-vdW": 348.0, "RPBE": 548.0}, {"member": "Pt(CH3)3Cp", "note": "None up to 923 K in RPBE. Perhaps lower in optB88-vdW. With shared crowding, 448 K. The precursor's carbon has no sink in the model's main runs, so any that stays shuts the face, and limits the growth by assumption. A lack of deposition by the precursor alone, or a window's upper end, is therefore no sign that it's stable. In the other limit, if its carbon can also become graphite with no barrier, which may be too easy, the precursor alone first goes on depositing at 650 °C in rev-vdW-DF2.", "rev-vdW-DF2": 398.0, "r²SCAN+rVV10": 348.0, "optB88-vdW": 323.0}, {"member": "Pt(MeCp)(CH3)3", "note": "None up to 923 K in RPBE. Perhaps lower in rev-vdW-DF2, r²SCAN+rVV10 and optB88-vdW. With shared crowding, 348 K. Any metal from the precursor by itself grows at this compound face's rates, though it would soon cover the face, so such growth may be false. The precursor's carbon has no sink in the model's main runs, so any that stays shuts the face, and limits the growth by assumption. A lack of deposition by the precursor alone, or a window's upper end, is therefore no sign that it's stable. In the other limit, if its carbon can also become graphite with no barrier, which may be too easy, the precursor alone still stops up to 650 °C in rev-vdW-DF2. Other residues, or fragments that don't reach bare C, can still shut the face, so that is no sign of stability either.", "rev-vdW-DF2": 323.0, "r²SCAN+rVV10": 323.0, "optB88-vdW": 323.0}, {"member": "Pt(acac)2", "note": "None up to 923 K in RPBE. Perhaps lower in rev-vdW-DF2, r²SCAN+rVV10 and optB88-vdW. The precursor's carbon has no sink in the model's main runs, so any that stays shuts the face, and limits the growth by assumption. A lack of deposition by the precursor alone, or a window's upper end, is therefore no sign that it's stable. In the other limit, if its carbon can also become graphite with no barrier, which may be too easy, the precursor alone still stops up to 650 °C in rev-vdW-DF2. Other residues, or fragments that don't reach bare C, can still shut the face, so that is no sign of stability either. Near or below the simulated amounts of O*, DFT's layers rebuild the face or react, so their saturation is unsure, and a real face may go on reacting.", "rev-vdW-DF2": 323.0, "r²SCAN+rVV10": 323.0, "optB88-vdW": 323.0}, {"member": "PtCl2(CO)2", "note": "None up to 923 K in rev-vdW-DF2, r²SCAN+rVV10, optB88-vdW and RPBE. Any metal from the precursor by itself grows at this compound face's rates, though it would soon cover the face, so such growth may be false. The precursor's carbon has no sink in the model's main runs, so any that stays shuts the face, and limits the growth by assumption. A lack of deposition by the precursor alone, or a window's upper end, is therefore no sign that it's stable. In the other limit, if its carbon can also become graphite with no barrier, which may be too easy, the precursor alone first goes on depositing at 450 °C in rev-vdW-DF2. Near or below the simulated amounts of Pt*, DFT's layers rebuild the face or react, so their saturation is unsure, and a real face may go on reacting."}]}, {"quantity": "the lowest temperature at which the precursor by itself goes on depositing if its carbon can also become graphite with no barrier, in K", "methods_and_checks": ["Our own mean-field simulations of thermal ALD on one face of the film, every 25 °C from 50 to 650 °C, with rate constants from plane-wave DFT: rev-vdW-DF2's structures and vibrations, and each functional's single points. The model has only the film's own surface and buries free carbon only where a quantity says so, so it can miss the decomposition that ends a real window. It assumes that by-products never return, so that an uphill cycle can run, that a dose of Si or B limits itself, and that just one layer of a compound film can react in a cycle, and mixes freely. It also assumes that H and a co-reactant's own species don't crowd the precursor's, though in DFT's layers they do. Many windows rest on that, so a note gives rev-vdW-DF2's value with shared crowding where it differs. Each cycle has its own list of steps, whose choice can change a carbon-bearing precursor's growth hundreds of times, and decide whether there is any. A full layer can jam, since a step's products need their whole size in it, which can give a false lack of growth. Growth can be very sensitive to those sizes: making one residue 7% smaller cut one cycle's a hundredfold, and giving fragments that differ only in H their own sizes, in place of one, moved some onsets by over 200 K, in several functionals alike. Growth counts as the film's where it's near its composition, the precursor doesn't go on depositing with its residues, and no one foreign solid stays favoured, with over one atom a nm² of its foreign elements on the face, through all the doses (in unlimited growth, the precursor's) of the last cycle, or of most of the last ones where they swing. One usually is after some dose, so a real film may be impure. Growth doesn't count as self-limited where a longer dose of the precursor, or of a co-reactant with Al or Zn, was found to raise the deposit steeply, to several layers. All four functionals put every checked deposition from a halide, a carbonyl or RuO4 too far uphill, by about half of its enthalpy's mean size, so a lack of growth, or etching, may be false even where they agree. This model missed our pass mark against published processes (70% of each outcome right, and temperatures within 50 K, better than guessing their median and 75% in order). So did an earlier version, whose cases guided its changes. It ran at its own doses, on flat faces, and is fitted to no case, but wasn't built blind to any. Growth counted, self-limited or not, at any temperature that the paper tried, unless one foreign solid stayed favoured. The figures are rev-vdW-DF2's. Its new cases are too few for a pass. Of 6 processes that grew the metal, it grew it in 3, but all of those are just old cases with one more dose. In 6 that grew an oxide or a nitride, it grew no metal, but nothing else either. For 7 precursors, its temperatures of decomposition were a mean 219 K from the published ones (42% of the absolute temperature; +162 K with its sign), or 120 K (23%; +40 K) if their carbon can become graphite, against 85 K for guessing their median. Many of the published ones are only upper bounds, and one is disputed. On the old cases, which are no test of the changes, it grew the metal in 19 of the 24 that did (RPBE in 4, and rev-vdW-DF2 in 2 if every adsorbate crowds every other), and wrongly in 3 of the 11 that didn't. It was off by 78 K (16%; +58 K) in 18 lowest reported temperatures of growth, against 47 K for guessing, and by 267 K (50%; +255 K) in 8 of decomposition, or 126 K (24%; +37 K) with graphite, against 86 K. Temperatures outside 50 to 650 °C count as those ends, and without graphite 9 of the 15 precursors didn't decompose below 650 °C. Most of the processes that grew the metal burn the ligands of Ru, Rh or Ir, and none confirms the model's growth from a chloride, or of a silicide or an aluminide. The model also missed our pass mark on published processes for Co, Cu, Ni, Pt, W and four nitrides, with no silicide or aluminide among them. They were listed beforehand, but the model was then changed after runs on closely related cycles, and a few weren't calculated. In rev-vdW-DF2 it grew the metal in 13 of 15 that did (7 if every adsorbate crowds every other, and 4 in RPBE), though two of those were only a Cu precursor's own decomposition. The count stayed at 13 until more of nitrogen's steps were added, which made it 14, but that came after these results had been seen, so the gain is no test. It grew the metal in just 2 of 12 more that had been set aside as poorer tests. It grew a conducting nitride in 2 of 10 that did, and only from 450 °C. Of 28 that gave an oxide, another nitride or nothing, it wrongly grew the conductor in 11 (4 with that crowding), and nothing in 14. With O₂ or O₃ as the only co-reactant, all 12 processes of Co, Cu, Ni and W really gave oxides, but it gave the metal in 7. It was off by a mean 122 K (23% of the absolute temperature; +89 K with its sign) in 11 lowest reported temperatures of growth, most of all on the nitrides, against 79 K for guessing their median. In 11 temperatures of decomposition, many only bounds and none on Cu or Ni, it was off by 264 K (51%; +264 K), or 135 K (26%; +84 K) with graphite, against 66 K. Those figures count as 650 °C the 2 that didn't grow below that, and the 7 that didn't decompose (1 with graphite)."], "members": [{"member": "Pt(CH2CHCH2)2", "note": "With shared crowding, 823 K. Any metal from the precursor by itself grows at this compound face's rates, though it would soon cover the face, so such growth may be false. The precursor's carbon has no sink in the model's main runs, so any that stays shuts the face, and limits the growth by assumption. A lack of deposition by the precursor alone, or a window's upper end, is therefore no sign that it's stable. In the other limit, if its carbon can also become graphite with no barrier, which may be too easy, the precursor alone first goes on depositing at 450 °C in rev-vdW-DF2.", "rev-vdW-DF2": 723.0, "RPBE": 773.0}, {"member": "Pt(CH3)2(CO)2", "note": "Any metal from the precursor by itself grows at this compound face's rates, though it would soon cover the face, so such growth may be false. The precursor's carbon has no sink in the model's main runs, so any that stays shuts the face, and limits the growth by assumption. A lack of deposition by the precursor alone, or a window's upper end, is therefore no sign that it's stable. In the other limit, if its carbon can also become graphite with no barrier, which may be too easy, the precursor alone first goes on depositing at 275 °C in rev-vdW-DF2.", "rev-vdW-DF2": 548.0, "r²SCAN+rVV10": 548.0, "optB88-vdW": 548.0, "RPBE": 623.0}, {"member": "Pt(CH3)2(cod)", "note": "With shared crowding, 923 K. Any metal from the precursor by itself grows at this compound face's rates, though it would soon cover the face, so such growth may be false. The precursor's carbon has no sink in the model's main runs, so any that stays shuts the face, and limits the growth by assumption. A lack of deposition by the precursor alone, or a window's upper end, is therefore no sign that it's stable. In the other limit, if its carbon can also become graphite with no barrier, which may be too easy, the precursor alone first goes on depositing at 550 °C in rev-vdW-DF2.", "rev-vdW-DF2": 823.0, "r²SCAN+rVV10": 848.0, "optB88-vdW": 823.0, "RPBE": 873.0}, {"member": "Pt(CH3)3Cp", "note": "No temperature can be given in r²SCAN+rVV10 and RPBE. With shared crowding, none. The precursor's carbon has no sink in the model's main runs, so any that stays shuts the face, and limits the growth by assumption. A lack of deposition by the precursor alone, or a window's upper end, is therefore no sign that it's stable. In the other limit, if its carbon can also become graphite with no barrier, which may be too easy, the precursor alone first goes on depositing at 650 °C in rev-vdW-DF2.", "rev-vdW-DF2": 923.0, "optB88-vdW": 923.0}, {"member": "Pt(MeCp)(CH3)3", "note": "No temperature can be given in rev-vdW-DF2, r²SCAN+rVV10 and RPBE. Any metal from the precursor by itself grows at this compound face's rates, though it would soon cover the face, so such growth may be false. The precursor's carbon has no sink in the model's main runs, so any that stays shuts the face, and limits the growth by assumption. A lack of deposition by the precursor alone, or a window's upper end, is therefore no sign that it's stable. In the other limit, if its carbon can also become graphite with no barrier, which may be too easy, the precursor alone still stops up to 650 °C in rev-vdW-DF2. Other residues, or fragments that don't reach bare C, can still shut the face, so that is no sign of stability either."}, {"member": "Pt(acac)2", "note": "No temperature can be given in rev-vdW-DF2, r²SCAN+rVV10, optB88-vdW and RPBE. The precursor's carbon has no sink in the model's main runs, so any that stays shuts the face, and limits the growth by assumption. A lack of deposition by the precursor alone, or a window's upper end, is therefore no sign that it's stable. In the other limit, if its carbon can also become graphite with no barrier, which may be too easy, the precursor alone still stops up to 650 °C in rev-vdW-DF2. Other residues, or fragments that don't reach bare C, can still shut the face, so that is no sign of stability either. Near or below the simulated amounts of O*, DFT's layers rebuild the face or react, so their saturation is unsure, and a real face may go on reacting."}, {"member": "PtCl2(CO)2", "note": "Any metal from the precursor by itself grows at this compound face's rates, though it would soon cover the face, so such growth may be false. The precursor's carbon has no sink in the model's main runs, so any that stays shuts the face, and limits the growth by assumption. A lack of deposition by the precursor alone, or a window's upper end, is therefore no sign that it's stable. In the other limit, if its carbon can also become graphite with no barrier, which may be too easy, the precursor alone first goes on depositing at 450 °C in rev-vdW-DF2. Near or below the simulated amounts of Pt*, DFT's layers rebuild the face or react, so their saturation is unsure, and a real face may go on reacting.", "rev-vdW-DF2": 723.0, "r²SCAN+rVV10": 798.0, "optB88-vdW": 723.0, "RPBE": 773.0}]}, {"quantity": "the width of the film's window of self-limited growth up to 400 °C, in K (25 for each temperature in it)"}]}